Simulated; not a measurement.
{"property": "energy of a planar fault in a random alloy", "host": "Al", "host_structure": "fcc", "alloy": "Al(1−x)Ag(x) at x = 0.083", "fault": "midpoint of the slip by 1/6[1 1 -2] on (1 1 1)", "series": ["The midpoint of the slip by 1/6[1 1 -2] on (1 1 1) in fcc Al(1−x)Ag(x)", "The midpoint of the slip by 1/6[1 1 -2] on (1 1 1) in fcc Al with a guest on a twelfth of the sites of Al"], "definition": "The energy is the excess over the same cell before it slips, for each unit of area. The midpoint lies at or near the top of the slip's barrier. It's the mean over six planes, each slipped in turn, with no atoms changing places, and so with no segregation. The alloy is taken as random, in the host's structure, and needn't be stable so.", "method": "r²SCAN, with plane waves and PAW, in a leaning periodic cell of 72 atoms with no vacuum, and one fault in its 14 Å. The cell is a special quasirandom one of our own making, with as many guests in each plane, annealed so that their pairs, and the changes in those on slipping, are near a random alloy's. Its volume and atoms were relaxed. After each slip the atoms and the cell's height relaxed again, with each atomic plane's centre held sideways. The plane waves faded out smoothly about a cutoff of 420 eV, with Gaussian smearing of 0.2 eV, and energies are taken to zero width. It was relaxed on 4×4×3 k-points, and its energy is on 9×9×6. The DFT code's search for lower electronic states ran on each final structure, on the coarser mesh, and included magnetic ones. PBEsol and RPBE repeated every slip as single points on r²SCAN's structures, at 330 and 330 eV. The structures were scaled by 1.005 for PBEsol and 1.018 for RPBE, which brings the pure host to that functional's own volume. There is no spin–orbit coupling, and no vibration or temperature. r²SCAN took 3 such cells, from different seeds, and the energy is their mean. The other methods took the first alone, and add r²SCAN's change from that to the mean. The details below are the first's.", "known_errors": "The energy of slip hasn't been checked against measurements. Denser k-meshes moved three metallic alloys' energies by about 2 mJ/m² or less, which is up to a third of a small one. Six pure metals in this short cell were within 3 mJ/m² of their own records, which is 16% for Ag. Dilute cells from different seeds can be alike, and then understate the error. ", "fault_energy_mJ_per_m2": {"r2SCAN": 198, "PBEsol": 163, "RPBE": 144}, "by_cell_r2SCAN_mJ_per_m2": [197, 197, 199], "by_slip_mJ_per_m2": {"r2SCAN": [200, 213, 191, 191, 201, 190], "PBEsol": [167, 172, 155, 159, 165, 154], "RPBE": [146, 155, 139, 140, 146, 137]}, "standard_deviation_of_single_slips_r2SCAN_mJ_per_m2": 8.8, "at_the_fault_r2SCAN": {"on_the_coarser_mesh_mJ_per_m2": 191, "bonds_across_a_plane": {"Ag–Ag": {"count": 0.2, "mean_ang": 2.891}, "Ag–Al": {"count": 3.7, "mean_ang": 2.796}, "Al–Al": {"count": 20.2, "mean_ang": 2.781}}}, "before_the_slip_r2SCAN": {"a_ang": 4.008, "a_over_the_host's": 1.0033, "bonds_in_the_cell": {"Ag–Ag": {"count": 2.0, "mean_ang": 2.891}, "Ag–Al": {"count": 68.0, "mean_ang": 2.841}, "Al–Al": {"count": 362.0, "mean_ang": 2.833}}, "cell_ang": [[8.503, -4.909, 0.0], [0.0, 9.818, 0.0], [0.0, 0.0, 13.885]], "atoms_ang": ["Al 1.421 0.814 1.151", "Al 2.847 3.262 1.157", "Al 4.254 0.814 1.156", "Al 5.670 3.269 1.165", "Al 7.090 0.810 1.156", "Al -0.007 8.173 1.159", "Al 1.421 5.718 1.157", "Al 2.820 -1.641 1.166", "Al 4.255 5.727 1.146", "Ag 5.671 -1.640 1.159", "Al 7.090 -4.094 1.151", "Al 0.020 3.267 1.158", "Al 2.836 1.621 3.464", "Al 4.246 4.087 3.459", "Al 5.675 1.637 3.467", "Al 7.096 4.089 3.461", "Al -0.012 6.533 3.475", "Al 1.424 -0.817 3.472", "Al 2.820 6.538 3.477", "Al 4.248 -0.826 3.465", "Ag 5.666 -3.308 3.521", "Al 7.085 -0.816 3.477", "Al 0.021 1.634 3.476", "Al 1.410 4.086 3.466", "Al -0.003 -0.001 5.783", "Al 1.399 2.462 5.789", "Al 2.837 0.000 5.788", "Ag 4.237 2.472 5.791", "Al 5.668 -0.002 5.767", "Al 7.088 2.469 5.773", "Al -0.006 4.907 5.779", "Al 1.420 7.376 5.781", "Al 2.811 4.924 5.784", "Al 4.245 -2.436 5.793", "Al 5.667 4.906 5.807", "Al 7.088 -2.451 5.791", "Al 1.400 0.819 8.086", "Al 2.833 3.290 8.099", "Al 4.250 0.810 8.106", "Al 5.675 3.295 8.113", "Ag 7.086 0.814 8.118", "Al -0.005 8.198 8.099", "Al 1.428 5.725 8.100", "Al 2.828 -1.635 8.094", "Al 4.251 5.740 8.100", "Al 5.658 -1.629 8.098", "Al 7.079 -4.084 8.098", "Al 0.004 3.272 8.097", "Ag 2.832 1.645 10.390", "Al 4.262 4.089 10.412", "Al 5.671 1.653 10.399", "Al 7.087 4.098 10.426", "Al 0.012 6.556 10.426", "Al 1.416 -0.827 10.413", "Al 2.835 6.547 10.411", "Al 4.244 -0.840 10.411", "Al 5.671 -3.277 10.415", "Al 7.086 -0.833 10.416", "Al -0.017 1.646 10.411", "Al 1.411 4.100 10.419", "Al -0.007 -0.004 12.730", "Al 1.412 2.454 12.734", "Al 2.823 -0.005 12.734", "Al 4.253 2.463 12.742", "Ag 5.680 0.017 12.675", "Al 7.087 2.452 12.726", "Al 0.020 4.904 12.724", "Al 1.434 7.366 12.734", "Al 2.844 4.916 12.730", "Al 4.256 -2.455 12.724", "Al 5.669 4.895 12.728", "Al 7.098 -2.467 12.731"]}, "run_times": ["r²SCAN relaxation of the perfect crystal, in the DFT code (1 atoms): 9 s on 8 vCPUs (AMD EPYC).", "r²SCAN relaxation and single point of the perfect alloy, in the DFT code, 3 runs (72 atoms): 451 to 638 s each on 16 vCPUs (AMD EPYC).", "r²SCAN relaxation and single point of the alloy, slipped on one plane, in the DFT code, 18 runs (72 atoms): 366 to 733 s each on 16 vCPUs (AMD EPYC).", "PBEsol search for the perfect crystal's volume, in the DFT code (1 atoms): 4 s on 8 vCPUs (AMD EPYC).", "PBEsol single points on r²SCAN's structures, in the DFT code, 7 runs (72 atoms): 140 to 151 s each on 16 vCPUs (AMD EPYC).", "RPBE search for the perfect crystal's volume, in the DFT code (1 atoms): 5 s on 8 vCPUs (AMD EPYC).", "RPBE single points on r²SCAN's structures, in the DFT code, 7 runs (72 atoms): 136 to 184 s each on 16 vCPUs (AMD EPYC)."]}